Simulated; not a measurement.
{"series": "Ordered monolayers: R–COOH → RCOO* + ½ H₂; bare W(110); 2.83 molecules per nm²", "what_changes": "the tail", "about": "These values are gathered from the members' own records, and the series may have further members that aren't given here. A pair of members is compared in the methods that have both. The methods disagree on it if two put it in opposite orders, each by more than any stated margin, and it's otherwise too close to tell if one is within that margin. Signs are counted likewise. A percentage is null where the mean size is within the margin. Agreement between methods doesn't show that they're right.", "quantities": [{"quantity": "the energy of the equation, per molecule, in eV", "methods_and_checks": ["Plane-wave PAW DFT in VASP 6.6.1, at 0 K with no vibrations. rev-vdW-DF2 relaxed the structures, and r²SCAN+rVV10, optB88-vdW and BEEF-vdW are single points on those. These calculations missed our marks against measured monolayers, as their changes of work function are off by 69 to 87%, mostly too negative, and their energies are unchecked. A second, harder search of 55 random layers found a packing over 0.1 eV lower for 3 of them, by up to 0.3 eV (16%). It moved their changes of work function, which depend strongly on the packing, by about 0.14 eV (12%) on average, and by up to 1.6 eV."], "members": [{"member": "R = 1H,1H,2H,2H-perfluorohexyl", "note": "A carboxylate has bent over, and binds through its carbon too, with two single C–O bonds. Its dipole is unlike the upright form's.", "rev-vdW-DF2": -2.56, "r²SCAN+rVV10": -2.79, "optB88-vdW": -2.82, "BEEF-vdW": -2.04}, {"member": "R = pentafluorophenyl", "note": "A carboxylate has bent over, and binds through its carbon too. Its dipole is unlike the upright form's. A ring has leant over, and binds the metal through its own carbons, so its values are unlike an upright layer's, which in BEEF-vdW is often the lower.", "rev-vdW-DF2": -3.31, "r²SCAN+rVV10": -3.68, "optB88-vdW": -3.29, "BEEF-vdW": -2.44}, {"member": "R = 1H,1H,2H,2H-perfluorodecyl", "note": "A carboxylate has bent over, and binds through its carbon too, with two single C–O bonds. Its dipole is unlike the upright form's.", "rev-vdW-DF2": -2.83, "r²SCAN+rVV10": -3.09, "optB88-vdW": -3.29}]}, {"quantity": "the change of work function, in eV", "methods_and_checks": ["Plane-wave PAW DFT in VASP 6.6.1, at 0 K with no vibrations. rev-vdW-DF2 relaxed the structures, and r²SCAN+rVV10, optB88-vdW and BEEF-vdW are single points on those. These calculations missed our marks against measured monolayers, as their changes of work function are off by 69 to 87%, mostly too negative, and their energies are unchecked. A second, harder search of 55 random layers found a packing over 0.1 eV lower for 3 of them, by up to 0.3 eV (16%). It moved their changes of work function, which depend strongly on the packing, by about 0.14 eV (12%) on average, and by up to 1.6 eV."], "members": [{"member": "R = 1H,1H,2H,2H-perfluorohexyl", "note": "A carboxylate has bent over, and binds through its carbon too, with two single C–O bonds. Its dipole is unlike the upright form's.", "rev-vdW-DF2": 0.0, "r²SCAN+rVV10": -0.1, "optB88-vdW": 0.05, "BEEF-vdW": 0.11}, {"member": "R = pentafluorophenyl", "note": "A carboxylate has bent over, and binds through its carbon too. Its dipole is unlike the upright form's. A ring has leant over, and binds the metal through its own carbons, so its values are unlike an upright layer's, which in BEEF-vdW is often the lower.", "rev-vdW-DF2": 0.33, "r²SCAN+rVV10": 0.21, "optB88-vdW": 0.42, "BEEF-vdW": 0.5}, {"member": "R = 1H,1H,2H,2H-perfluorodecyl", "note": "A carboxylate has bent over, and binds through its carbon too, with two single C–O bonds. Its dipole is unlike the upright form's.", "rev-vdW-DF2": 0.53, "r²SCAN+rVV10": 0.44, "optB88-vdW": 0.59}]}]}